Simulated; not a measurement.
{"material": "Pm-3m HoRh(110) on Fd-3m Mg₂GeO₄(110)", "family": "metals on semiconductors and insulators", "design": {"substrate": "Mg2GeO4", "film": "HoRh", "fit": 1}, "method": "One abrupt interface between two stoichiometric slabs in vacuum, at 0 K, with the film strained to the substrate. Indices are on the axes of each space group's standard setting. Each crystal was relaxed beforehand in r²SCAN+rVV10 in VASP. The learned potential PET-MAD ranked its faces and endings, and with D3 chose the arrangement, and but for magnetic metals and some other magnets set the film's thinning and inner displacements and each slab's far face, which DFT holds as they are. r²SCAN+rVV10 in our DFT code (PAW, 480 eV, dipole correction) relaxed up to 6 Å on each side of the interface, and the same atoms of each slab alone, for up to three pairs of endings. The values are those of the pair with the highest work of separation less the cost of its two cuts, which is the potential's less what the bare slabs gain in DFT. Band edges are those of the unstrained bulk crystals in HSE06, plus any spin–orbit shift from r²SCAN in VASP, lined up by the atoms' potentials in each slab's middle, and followed to the interface along any field there.", "check_against_measurements": {"summary": "The barriers were compared with published measurements on 249 pairs, whatever face was measured and with a pair's two barriers related by its measured gap, and were 0.45 eV off for electrons and 0.53 for holes (root mean square), with the largest misses on wide gaps. Their differences between two substrates under one metal beat predicting none, though for electrons only narrowly without the gaps of over 5 eV, but those between two metals on one substrate didn't: they were 0.44 eV off against 0.38, though 70% of those measured at 0.2 eV or more had the right sign. The works were compared with those of 62 pairs, mostly from liquid drops on ceramics or glass and then raised by 28% (the median by which the solid metals' calculated surface energies exceed their liquids' measured surface tensions), and were 0.76 J/m² too high on average, most of all on nitrides, SiC and diamond, and their differences were worse than predicting none (1.04 against 0.54 J/m²). The dipole is unchecked. Where two metals' barriers were calculated to differ by 0.65 eV or more, the measured difference was typically a third of that, so a ranking of metals is the calculation's, and may not hold in real contacts. The 25 electron barriers that were calculated at 0.6 eV or less, with 1.5 eV or more for holes, were 0.5 eV too low on average. About a fifth of the library was added after this comparison: most of its magnets, ordered alloys and semimetals, every crystal of over 24 atoms, and those with Pr, Nd or a noble gas. Eleven electron barriers with those metals, seven of them Cr's, were then 0.77 eV off, or 0.43 without Cr on BN, which was 2.2 eV too low. Three more were stopped unfinished.", "properties": {"electron barrier": {"bar": "missed, with an error in a change of substrate of 0.63 eV, against a bar of 0.40 and 1.31 for predicting no change", "least_change_taken_as_resolved": "0.65 eV"}, "hole barrier": {"bar": "missed, with an error in a change of substrate of 0.80 eV, against a bar of 0.40 and 1.71 for predicting no change", "least_change_taken_as_resolved": "0.8 eV"}}, "failed": {"a barrier's change between two metals on one substrate": "an error of 0.44 eV, against a bar of 0.40 and 0.38 for predicting no change", "work of separation": "an error in a change of 1.04 J/m², against a bar of 0.45 and 0.54 for predicting no change"}}, "known_limit": "Against measurements of liquid metals on crystals with a gap, this method's works of separation did worse than predicting no change. They are those of ideal, clean faces, and can be many times the measured ones, above all on diamond, SiC and nitrides. Where our DFT code holds a lanthanide's 4f shell in the core, it uses pslibrary's PAW files with an added f projector. That projector was set by agreement with VASP, so a repeat in VASP isn't wholly independent. Our DFT code often warns that a k-mesh, which is shifted off Γ, lacks the crystal's symmetry. For 107 bulk crystals with that warning, the HSE06 gaps were within 0.1 eV of VASP's. Its effect on the slabs is untested.", "warnings": ["The 4f electrons of Ho are held in the core, as for a trivalent atom, by pslibrary's PAW files with an added f projector that was set by agreement with VASP.", "Nothing tests how far the two crystals would react in time, or whether this interface could be grown. Other faces, endings or oxygen contents can give very different values."], "caution": "Some of these results are doubtful; see the notes after them.", "substrate": {"formula": "Mg2GeO4", "space_group": "Fd-3m", "lattice_lengths_A": [8.221, 8.221, 8.221], "face": "(110)", "cells_in_the_ending": 1, "outer_planes_before_relaxing": "MgO₂, Mg₂Ge₂O₄ at 1.5 Å, Mg₂O₄ at 2.9 Å (the cut goes through a plane of Mg₂O₄, and leaves it partly filled, with MgO₂)", "on_the_relaxed_bare_face": "each element's outermost atom lies at a depth of 0.0 Å for Mg, 0.0 Å for O and 1.4 Å for Ge", "hse06_gap_eV": 5.25, "r2scan_rvv10_gap_without_spin_orbit_coupling_eV": 4.12, "spin_orbit_coupling_included": true, "bare_ionisation_energy_eV": 8.78, "bare_electron_affinity_eV": 3.53}, "film": {"formula": "HoRh", "space_group": "Pm-3m", "lattice_lengths_A": [3.374, 3.374, 3.374], "face": "(110)", "cells_in_the_ending": 1, "outer_planes_before_relaxing": "HoRh, HoRh at 2.4 Å", "on_the_relaxed_bare_face": "each element's outermost atom lies at a depth of 0.0 Å for Ho and 0.3 Å for Rh", "note": "The lattice lengths are the unstrained crystal's, and the bare levels the strained film's.", "bare_work_function_eV": 3.75}, "fit": "3 cells of HoRh(110) on 1 of Mg₂GeO₄(110), with [1-11] along [1-10], in 47.8 Å² and 128 atoms; the film is strained by −0.5% and −0.5% in the plane and +0.7% along its normal", "values": {"electron_barrier_eV": 0.88, "hole_barrier_eV": 4.37, "work_of_separation_J_per_m2": 2.81, "shortest_distance_across_A": 2.2, "interface_dipole_eV": -0.66}, "standard_errors": {}, "definitions": {"electron_barrier_eV": "The substrate's conduction edge less the Fermi level.", "hole_barrier_eV": "The Fermi level less the substrate's valence edge.", "work_of_separation_J_per_m2": "The energy to part the interface into two relaxed slabs, with the film still strained.", "shortest_distance_across_A": "The shortest distance between an atom of the substrate and one of the film.", "interface_dipole_eV": "How far joining raises the film's levels against the substrate's, from where a common vacuum level puts them."}, "search": ["the learned potential PET-MAD, with D3's dispersion, relaxed 32 placings of 2 pairs of endings, and has a work of separation of 2.77 J/m² for this one", "Mg₂GeO₄ ends, before relaxing and in one cell of its face, in MgO₂, Mg₂Ge₂O₄ at 1.5 Å, Mg₂O₄ at 2.9 Å (the cut goes through a plane of Mg₂O₄, and leaves it partly filled, with MgO₂)", "HoRh ends, before relaxing and in one cell of its face, in HoRh, HoRh at 2.4 Å", "the potential has no spin, and was given Y in place of Ho"], "other_endings": ["in the same DFT with Mg₂GeO₄ ending in another arrangement of the same planes, which ranks 0.67 J/m² behind: electron barrier 0.30 eV, hole barrier 4.94 eV, dipole +0.80 eV and work of separation 2.12 J/m², with a bare ionisation energy of 7.90 eV for Mg₂GeO₄ and Ho–O nearest across (its joined cell's furthest atom, of O, moved 0.80 Å; less sure, for charge in r²SCAN's own bands and a rearranged bare slab)"], "bonding": "shortest distance across 2.20 Å (Ho–O, the film's atom first); contacts within 1.17 times their covalent radii and 0.7 Å of both atoms' shortest: Ho–O 10.5 per nm² at 2.20–2.69 Å, Rh–O 4.2 per nm² at 2.34–2.35 Å, Rh–Mg 4.2 per nm² at 2.65–2.72 Å, Ho–Ge 2.1 per nm² at 3.00 Å, Ho–Mg 2.1 per nm² at 3.01 Å", "structure": {"cell_A": [[5.813, 0.0, 0.0], [0.0, 8.221, 0.0], [0.0, 0.0, 44.8]], "symbols": "O Mg O Mg Mg Ge Ge O O O O O O Mg Mg O O Mg Mg Ge Ge O O O O O O Mg Mg O O Mg Mg Ge Ge O O O O O O Mg Mg O O Mg Mg Ge Ge O O O O O O Mg Mg O O Mg Mg Ge Ge O O O O O O Mg Mg O O Mg Mg Ge Ge O O O O O O Mg Mg O O Mg Mg Ge Ge O O O O O Mg O Ho Rh Ho Rh Ho Rh Ho Rh Ho Rh Ho Rh Ho Rh Ho Rh Ho Rh Ho Rh Ho Rh Ho Rh Ho Rh Ho Rh Ho Rh", "substrate_atoms": 98, "positions_from_the_learned_potential_A": [[2.91, 1.04, 6.52], [2.9, 7.4, 6.55], [2.9, 5.51, 6.61], [1.59, 5.01, 7.93], [4.22, 5.01, 7.92], [0.0, 8.01, 8.4], [2.9, 2.06, 7.91], [4.33, 3.07, 8.01], [4.4, 7.19, 7.93], [1.48, 3.07, 8.01], [1.41, 7.19, 7.93], [2.91, 5.16, 9.48], [5.81, 5.19, 9.33], [5.81, 3.1, 9.3], [2.91, 7.17, 9.44], [2.91, 0.98, 9.44], [5.81, 1.07, 9.51], [4.32, 1.07, 10.9], [1.49, 1.07, 10.9], [2.91, 4.1, 10.89], [5.81, 6.11, 10.87], [1.42, 7.19, 10.85], [1.44, 3.1, 10.9], [4.39, 7.2, 10.85], [4.37, 3.1, 10.9], [0.0, 1.03, 12.34], [2.91, 1.03, 12.34], [2.91, 7.19, 12.34], [5.81, 3.08, 12.34], [5.81, 5.14, 12.35], [2.91, 5.14, 12.35], [1.45, 5.14, 13.8], [4.36, 5.14, 13.8], [0.0, 0.0, 13.8], [2.91, 2.06, 13.8], [4.36, 3.08, 13.8], [4.36, 7.19, 13.8], [1.45, 3.08, 13.8], [1.46, 7.19, 13.8], [2.91, 5.14, 15.25], [5.81, 5.14, 15.25], [5.81, 3.08, 15.25], [2.91, 7.19, 15.25], [2.91, 1.03, 15.25], [5.81, 1.03, 15.25], [4.36, 1.03, 16.7], [1.45, 1.03, 16.7], [2.91, 4.11, 16.7], [0.0, 6.17, 16.7], [1.46, 7.2, 16.7], [1.45, 3.08, 16.7], [4.36, 7.2, 16.7], [4.36, 3.08, 16.7], [5.81, 1.03, 18.15], [2.91, 1.03, 18.15], [2.91, 7.19, 18.16], [0.0, 3.08, 18.16], [0.0, 5.14, 18.16], [2.91, 5.14, 18.16], [1.45, 5.14, 19.61], [4.36, 5.14, 19.61], [0.0, 0.0, 19.61], [2.91, 2.06, 19.61], [4.36, 3.08, 19.61], [4.36, 7.19, 19.61], [1.45, 3.08, 19.61], [1.46, 7.19, 19.61], [2.91, 5.14, 21.06], [0.0, 5.14, 21.06], [0.0, 3.08, 21.06], [2.91, 7.19, 21.06], [2.91, 1.03, 21.07], [0.0, 1.03, 21.07], [4.38, 1.03, 22.51], [1.43, 1.02, 22.5], [2.9, 4.09, 22.48], [0.01, 6.16, 22.52], [1.45, 7.18, 22.5], [1.45, 3.08, 22.55], [4.37, 7.18, 22.51], [4.36, 3.09, 22.56], [0.0, 1.05, 23.96], [2.91, 1.0, 23.95], [2.91, 7.17, 23.91], [5.81, 3.05, 24.1], [0.02, 5.13, 24.01], [2.9, 5.14, 23.93], [1.51, 5.18, 25.41], [4.32, 5.15, 25.29], [0.02, 0.13, 25.56], [2.86, 2.15, 25.27], [4.28, 3.16, 25.56], [4.41, 7.17, 25.4], [1.48, 3.21, 25.51], [1.48, 7.16, 25.37], [3.19, 5.42, 26.99], [2.93, 7.51, 26.64], [2.75, 1.31, 26.89], [4.93, 6.25, 38.28], [2.03, 6.24, 38.0], [1.06, 4.88, 35.77], [0.09, 7.62, 35.85], [4.93, 6.25, 33.34], [2.02, 6.25, 33.34], [1.11, 4.84, 30.94], [0.07, 7.62, 30.86], [4.94, 6.18, 28.49], [1.89, 6.26, 28.72], [1.05, 0.77, 38.28], [3.96, 0.76, 38.0], [2.99, 7.62, 35.77], [2.02, 2.13, 35.85], [1.05, 0.77, 33.34], [3.96, 0.77, 33.34], [2.95, 7.62, 30.94], [2.03, 2.13, 30.85], [0.93, 0.91, 28.36], [4.01, 0.64, 28.75], [2.99, 3.51, 38.28], [0.09, 3.5, 38.0], [4.93, 2.14, 35.77], [3.96, 4.88, 35.85], [2.99, 3.51, 33.34], [0.08, 3.51, 33.34], [4.91, 2.17, 30.93], [3.98, 4.88, 30.87], [3.15, 3.44, 28.0], [0.17, 3.58, 28.75]], "relaxed_positions_A": [[2.91, 1.04, 6.52], [2.9, 7.4, 6.55], [2.9, 5.51, 6.61], [1.59, 5.01, 7.93], [4.22, 5.01, 7.92], [0.0, 8.01, 8.4], [2.9, 2.06, 7.91], [4.33, 3.07, 8.01], [4.4, 7.19, 7.93], [1.48, 3.07, 8.01], [1.41, 7.19, 7.93], [2.91, 5.16, 9.48], [5.81, 5.19, 9.33], [5.81, 3.1, 9.3], [2.91, 7.17, 9.44], [2.91, 0.98, 9.44], [5.81, 1.07, 9.51], [4.32, 1.07, 10.9], [1.49, 1.07, 10.9], [2.91, 4.1, 10.89], [5.81, 6.11, 10.87], [1.42, 7.19, 10.85], [1.44, 3.1, 10.9], [4.39, 7.2, 10.85], [4.37, 3.1, 10.9], [0.0, 1.03, 12.34], [2.91, 1.03, 12.34], [2.91, 7.19, 12.34], [5.81, 3.08, 12.34], [5.81, 5.14, 12.35], [2.91, 5.14, 12.35], [1.45, 5.14, 13.8], [4.36, 5.14, 13.8], [0.0, 0.0, 13.8], [2.91, 2.06, 13.8], [4.36, 3.08, 13.8], [4.36, 7.19, 13.8], [1.45, 3.08, 13.8], [1.46, 7.19, 13.8], [2.91, 5.14, 15.25], [5.81, 5.14, 15.25], [5.81, 3.08, 15.25], [2.91, 7.19, 15.25], [2.91, 1.03, 15.25], [5.81, 1.03, 15.25], [4.36, 1.03, 16.7], [1.45, 1.03, 16.7], [2.91, 4.11, 16.7], [0.0, 6.17, 16.7], [1.46, 7.2, 16.7], [1.45, 3.08, 16.7], [4.36, 7.2, 16.7], [4.36, 3.08, 16.7], [5.81, 1.03, 18.15], [2.91, 1.03, 18.15], [2.91, 7.19, 18.16], [0.0, 3.08, 18.16], [0.0, 5.14, 18.16], [2.91, 5.14, 18.16], [1.45, 5.14, 19.61], [4.36, 5.14, 19.61], [0.0, 0.0, 19.61], [2.91, 2.06, 19.61], [4.36, 3.08, 19.61], [4.36, 7.19, 19.61], [1.45, 3.08, 19.61], [1.46, 7.19, 19.61], [2.91, 5.14, 21.06], [0.0, 5.14, 21.06], [0.0, 3.08, 21.06], [2.91, 7.19, 21.06], [2.91, 1.03, 21.07], [0.0, 1.03, 21.07], [4.39, 1.03, 22.52], [1.43, 1.02, 22.52], [2.9, 4.09, 22.49], [0.01, 6.16, 22.53], [1.46, 7.18, 22.5], [1.45, 3.08, 22.55], [4.37, 7.18, 22.51], [4.36, 3.09, 22.56], [0.01, 1.05, 23.95], [2.91, 1.01, 23.96], [2.92, 7.17, 23.92], [5.81, 3.05, 24.12], [0.02, 5.13, 24.0], [2.91, 5.14, 23.93], [1.52, 5.18, 25.41], [4.33, 5.16, 25.31], [0.04, 0.12, 25.57], [2.87, 2.14, 25.29], [4.28, 3.16, 25.57], [4.42, 7.17, 25.41], [1.5, 3.2, 25.51], [1.5, 7.16, 25.36], [3.15, 5.42, 27.0], [2.93, 7.51, 26.66], [2.76, 1.32, 26.92], [4.88, 6.25, 38.18], [1.98, 6.25, 37.91], [1.01, 4.88, 35.67], [0.04, 7.62, 35.76], [4.88, 6.25, 33.25], [1.97, 6.25, 33.25], [1.07, 4.83, 30.88], [0.02, 7.62, 30.84], [4.88, 6.16, 28.51], [1.78, 6.26, 28.7], [1.01, 0.77, 38.18], [3.92, 0.76, 37.91], [2.95, 7.62, 35.67], [1.98, 2.14, 35.76], [1.01, 0.77, 33.25], [3.91, 0.77, 33.25], [2.9, 7.63, 30.87], [1.99, 2.14, 30.83], [0.91, 0.91, 28.33], [4.04, 0.62, 28.75], [2.94, 3.51, 38.18], [0.04, 3.51, 37.91], [4.88, 2.14, 35.67], [3.91, 4.88, 35.76], [2.94, 3.51, 33.25], [0.04, 3.51, 33.25], [4.85, 2.18, 30.87], [3.93, 4.87, 30.85], [3.1, 3.44, 27.97], [0.12, 3.57, 28.74]], "largest_force_eV_per_A": 0.069}, "notes_on_the_results": {"warnings": ["Mg₂GeO₄'s bare levels, and so the dipole, are those of its partly filled plane, and may be far from a real surface's. So may the line-up, where the crystals hardly bond."]}, "run_times": ["structure search with the learned potential PET-MAD and D3 (128 atoms): 408 s on 16 vCPUs (AMD EPYC).", "r²SCAN+rVV10 potentials and edges of a bulk crystal in our DFT code (14 atoms): 4 s on 16 vCPUs (AMD EPYC).", "HSE06 band edges of a bulk crystal in our DFT code (14 atoms): 12 s on 16 vCPUs (AMD EPYC).", "r²SCAN+rVV10 relaxation of a slab in our DFT code, 5 runs (30 to 128 atoms): 45 to 404 s each on 16 vCPUs (AMD EPYC).", "r²SCAN+rVV10 single point of a slab in our DFT code, 5 runs (30 to 128 atoms): 26 to 441 s each on 16 vCPUs (AMD EPYC)."]}